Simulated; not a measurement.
{"material": "Cmcm HfGe₂(021) on P-3m1 GeSb₄Te₇(0001)", "family": "metals on semiconductors and insulators", "design": {"substrate": "GeSb4Te7", "film": "HfGe2", "fit": 1}, "method": "Our DFT code. r²SCAN+rVV10 with PAW at 480 eV and a dipole correction, on two stoichiometric slabs that meet at one interface, in vacuum. A metal's slab is about 12 Å thick, and another's about 18 to 22 Å, or less in the densest crystals. The learned potential PET-MAD, with D3, thins the strained film, relaxes each slab's far face, and searches the placings of a few stored endings. It moves a magnetic metal, and some other magnets, only as a whole, and those thin as a usual metal does. For up to three pairs of endings, DFT then relaxes up to 6 Å on each side of the interface, with the rest of the film rigid, and the same atoms of each slab alone. The values are those of the pair with the highest work of separation less the cost of its two cuts, which is the potential's less what the bare slabs gain in DFT. Band edges are the unstrained bulk crystals' in HSE06, plus spin–orbit shifts from r²SCAN in VASP where an element is as heavy as Cu (in a magnet, only with Se, Br, Te or I). They are lined up by the atoms' potentials in each slab's middle, and followed to the interface along any field there. Where a metal's carriers enter r²SCAN's own bands, they are read just behind the relaxed atoms. The crystals were relaxed once beforehand in VASP's r²SCAN+rVV10, and PET-MAD ranked their faces.", "check_against_measurements": {"summary": "The barriers were compared with published measurements on 249 pairs, whatever face was measured and with a pair's two barriers related by its measured gap, and were 0.45 eV off for electrons and 0.53 for holes (root mean square), with the largest misses on wide gaps. Their differences between two substrates under one metal beat predicting none, though for electrons only narrowly without the gaps of over 5 eV, but those between two metals on one substrate didn't: they were 0.44 eV off against 0.38, though 70% of those measured at 0.2 eV or more had the right sign. The works were compared with those of 62 pairs, mostly from liquid drops on ceramics or glass and then raised by 28% (the median by which the solid metals' calculated surface energies exceed their liquids' measured surface tensions), and were 0.76 J/m² too high on average, most of all on nitrides, SiC and diamond, and their differences were worse than predicting none (1.04 against 0.54 J/m²). The dipole is unchecked. Where two metals' barriers were calculated to differ by 0.65 eV or more, the measured difference was typically a third of that, so a ranking of metals is the calculation's, and may not hold in real contacts. The 25 electron barriers that were calculated at 0.6 eV or less, with 1.5 eV or more for holes, were 0.5 eV too low on average. About a fifth of the library was added after this comparison: most of its magnets, ordered alloys and semimetals, every crystal of over 24 atoms, and those with Pr, Nd or a noble gas. Eleven electron barriers with those metals, seven of them Cr's, were then 0.77 eV off, or 0.43 without Cr on BN, which was 2.2 eV too low. Three more were stopped unfinished.", "properties": {"electron barrier": {"bar": "missed, with an error in a change of substrate of 0.63 eV, against a bar of 0.40 and 1.31 for predicting no change", "least_change_taken_as_resolved": "0.65 eV"}, "hole barrier": {"bar": "missed, with an error in a change of substrate of 0.80 eV, against a bar of 0.40 and 1.71 for predicting no change", "least_change_taken_as_resolved": "0.8 eV"}}, "failed": {"a barrier's change between two metals on one substrate": "an error of 0.44 eV, against a bar of 0.40 and 0.38 for predicting no change", "work of separation": "an error in a change of 1.04 J/m², against a bar of 0.45 and 0.54 for predicting no change"}}, "known_limit": "Against measurements of liquid metals on crystals with a gap, this method's works of separation did worse than predicting no change. They are those of ideal, clean faces, and can be many times the measured ones, above all on diamond, SiC and nitrides.", "no_result": "The band edges of bulk GeSb₄Te₇ couldn't be calculated, so no DFT was run on the interface. The electrons did not reach self-consistency.", "run_times": ["structure search with the learned potential PET-MAD and D3 (144 atoms): 106 s on 16 vCPUs (AMD EPYC).", "r²SCAN+rVV10 potentials and edges of a bulk crystal in our DFT code (12 atoms): 17 s on 16 vCPUs (AMD EPYC).", "HSE06 band edges of a bulk crystal in our DFT code (12 atoms): 36 s on 16 vCPUs (AMD EPYC).", "a step, with no result: 393 s on 16 vCPUs (AMD EPYC)."]}